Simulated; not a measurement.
{"material": "Fm-3m LaSb(100) on P4/nmm NdOBr(001)", "family": "metals on semiconductors and insulators", "design": {"substrate": "NdOBr", "film": "LaSb", "fit": 1}, "method": "One abrupt interface between two stoichiometric slabs in vacuum, at 0 K, with the film strained to the substrate. Indices are on the axes of each space group's standard setting. Each crystal was relaxed beforehand in r²SCAN+rVV10 in VASP. The learned potential PET-MAD ranked its faces and endings, and with D3 chose the arrangement, and but for magnetic metals and some other magnets set the film's thinning and inner displacements and each slab's far face, which DFT holds as they are. r²SCAN+rVV10 in our DFT code (PAW, 480 eV, dipole correction) relaxed up to 6 Å on each side of the interface, and the same atoms of each slab alone, for up to three pairs of endings. The values are those of the pair with the highest work of separation less the cost of its two cuts, which is the potential's less what the bare slabs gain in DFT. Band edges are those of the unstrained bulk crystals in HSE06, plus any spin–orbit shift from r²SCAN in VASP, lined up by the atoms' potentials in each slab's middle, and followed to the interface along any field there.", "check_against_measurements": {"summary": "The barriers were compared with published measurements on 249 pairs, whatever face was measured and with a pair's two barriers related by its measured gap, and were 0.45 eV off for electrons and 0.53 for holes (root mean square), with the largest misses on wide gaps. Their differences between two substrates under one metal beat predicting none, though for electrons only narrowly without the gaps of over 5 eV, but those between two metals on one substrate didn't: they were 0.44 eV off against 0.38, though 70% of those measured at 0.2 eV or more had the right sign. The works were compared with those of 62 pairs, mostly from liquid drops on ceramics or glass and then raised by 28% (the median by which the solid metals' calculated surface energies exceed their liquids' measured surface tensions), and were 0.76 J/m² too high on average, most of all on nitrides, SiC and diamond, and their differences were worse than predicting none (1.04 against 0.54 J/m²). The dipole is unchecked. Where two metals' barriers were calculated to differ by 0.65 eV or more, the measured difference was typically a third of that, so a ranking of metals is the calculation's, and may not hold in real contacts. The 25 electron barriers that were calculated at 0.6 eV or less, with 1.5 eV or more for holes, were 0.5 eV too low on average. About a fifth of the library was added after this comparison: most of its magnets, ordered alloys and semimetals, every crystal of over 24 atoms, and those with Pr, Nd or a noble gas. Eleven electron barriers with those metals, seven of them Cr's, were then 0.77 eV off, or 0.43 without Cr on BN, which was 2.2 eV too low. Three more were stopped unfinished.", "properties": {"electron barrier": {"bar": "missed, with an error in a change of substrate of 0.63 eV, against a bar of 0.40 and 1.31 for predicting no change", "least_change_taken_as_resolved": "0.65 eV"}, "hole barrier": {"bar": "missed, with an error in a change of substrate of 0.80 eV, against a bar of 0.40 and 1.71 for predicting no change", "least_change_taken_as_resolved": "0.8 eV"}}, "failed": {"a barrier's change between two metals on one substrate": "an error of 0.44 eV, against a bar of 0.40 and 0.38 for predicting no change", "work of separation": "an error in a change of 1.04 J/m², against a bar of 0.45 and 0.54 for predicting no change"}}, "known_limit": "Against measurements of liquid metals on crystals with a gap, this method's works of separation did worse than predicting no change. They are those of ideal, clean faces, and can be many times the measured ones, above all on diamond, SiC and nitrides.", "warnings": ["The 4f electrons of Nd are held in the core, as for a trivalent atom, by pslibrary's PAW files with an added f projector that was set by agreement with VASP.", "In real NdOBr, 4f levels can lie inside this gap, which may then be narrower by half an eV or more, and neither code has them.", "Nothing tests how far the two crystals would react in time, or whether this interface could be grown. Other faces, endings or oxygen contents can give very different values."], "caution": "Some of these results are doubtful; see the notes after them.", "substrate": {"formula": "NdOBr", "space_group": "P4/nmm", "lattice_lengths_A": [4.047, 4.047, 7.501], "face": "(001)", "cells_in_the_ending": 1, "outer_planes_before_relaxing": "Br, Nd at 1.5 Å, O₂ at 2.7 Å", "on_the_relaxed_bare_face": "each element's outermost atom lies at a depth of 0.0 Å for Br, 1.6 Å for Nd and 2.8 Å for O", "hse06_gap_eV": 5.5, "r2scan_rvv10_gap_without_spin_orbit_coupling_eV": 4.92, "spin_orbit_coupling_included": true, "bare_ionisation_energy_eV": 7.71, "bare_electron_affinity_eV": 2.21}, "film": {"formula": "LaSb", "space_group": "Fm-3m", "lattice_lengths_A": [6.539, 6.539, 6.539], "face": "(100)", "cells_in_the_ending": 1, "outer_planes_before_relaxing": "LaSb, LaSb at 3.3 Å", "on_the_relaxed_bare_face": "each element's outermost atom lies at a depth of 0.0 Å for Sb and 0.1 Å for La", "note": "The lattice lengths are the unstrained crystal's, and the bare levels the strained film's.", "bare_work_function_eV": 3.78}, "fit": "4 cells of LaSb(100) on 5 of NdOBr(001), with [01-1] along [120], in 81.9 Å² and 122 atoms; the film is strained by −2.1% and −2.1% in the plane and +0.6% along its normal", "values": {"electron_barrier_eV": 1.39, "hole_barrier_eV": 4.1, "work_of_separation_J_per_m2": 0.26, "shortest_distance_across_A": 3.65, "interface_dipole_eV": 0.18}, "standard_errors": {"electron_barrier_eV": 0.07, "hole_barrier_eV": 0.07, "interface_dipole_eV": 0.07}, "definitions": {"electron_barrier_eV": "The substrate's conduction edge less the Fermi level.", "hole_barrier_eV": "The Fermi level less the substrate's valence edge.", "work_of_separation_J_per_m2": "The energy to part the interface into two relaxed slabs, with the film still strained.", "shortest_distance_across_A": "The shortest distance between an atom of the substrate and one of the film.", "interface_dipole_eV": "How far joining raises the film's levels against the substrate's, from where a common vacuum level puts them.", "standard_errors": "Rough allowances for tied endings, a field in a slab, charge in r²SCAN's bands or a semimetal's gap on the k-mesh. They aren't statistical, and leave out the method's own error."}, "search": ["the learned potential PET-MAD, with D3's dispersion, relaxed 32 placings, and has a work of separation of 0.34 J/m² for this one", "NdOBr ends, before relaxing and in one cell of its face, in Br, Nd at 1.5 Å, O₂ at 2.7 Å", "LaSb ends, before relaxing and in one cell of its face, in LaSb, LaSb at 3.3 Å", "the potential has no spin, and was given La in place of Nd"], "other_endings": [], "bonding": "shortest distance across 3.65 Å (Sb–Br, the film's atom first); contacts within 1.17 times their covalent radii and 0.7 Å of both atoms' shortest: La–Br 4.9 per nm² at 3.67–3.77 Å", "structure": {"cell_A": [[4.047, 8.094, 0.0], [-8.094, 4.047, 0.0], [0.0, 0.0, 48.0]], "symbols": "Br Nd O O Nd Br Br Nd O O Nd Br Br Nd O O Nd Br Br Nd O O Nd Br Br Nd O O Nd Br Br Nd O O Nd Br Br Nd O O Nd Br Br Nd O O Nd Br Br Nd O O Nd Br Br Nd O O Nd Br Br Nd O O Nd Br Br Nd O O Nd Br Br Nd O O Nd Br Br Nd O O Nd Br Br Nd O O Nd Br La Sb La Sb La Sb La Sb La Sb La Sb La Sb La Sb La Sb La Sb La Sb La Sb La Sb La Sb La Sb La Sb", "substrate_atoms": 90, "positions_from_the_learned_potential_A": [[-2.02, 4.05, 6.99], [-4.05, 6.07, 8.62], [-4.04, 4.05, 9.86], [-2.02, 6.07, 9.86], [-2.02, 4.05, 11.1], [-4.05, 6.07, 12.63], [-2.02, 4.05, 14.74], [-4.05, 6.07, 16.26], [-4.05, 4.05, 17.44], [-2.02, 6.07, 17.44], [-2.02, 4.05, 18.62], [-4.05, 6.07, 20.13], [-2.02, 4.05, 22.24], [-4.06, 6.06, 23.73], [-4.05, 4.04, 25.03], [-2.03, 6.06, 24.96], [-2.0, 4.05, 26.19], [-3.91, 5.98, 27.94], [-2.02, 8.1, 6.99], [-4.05, 10.12, 8.62], [-4.04, 8.1, 9.86], [-2.02, 10.12, 9.86], [-2.02, 8.1, 11.1], [-4.05, 10.12, 12.63], [-2.02, 8.09, 14.74], [-4.05, 10.12, 16.26], [-4.05, 8.09, 17.44], [-2.02, 10.12, 17.44], [-2.02, 8.09, 18.62], [-4.05, 10.12, 20.13], [-2.02, 8.09, 22.24], [-4.03, 10.13, 23.74], [-4.04, 8.1, 25.01], [-2.03, 10.13, 25.04], [-2.02, 8.07, 26.19], [-4.18, 10.23, 27.94], [-6.07, 4.05, 6.99], [0.0, 2.02, 8.62], [-8.09, 4.05, 9.86], [-6.07, 6.07, 9.86], [-6.07, 4.05, 11.1], [0.0, 2.02, 12.63], [-6.07, 4.05, 14.74], [0.0, 2.02, 16.26], [0.0, 0.0, 17.44], [-6.07, 6.07, 17.44], [-6.07, 4.05, 18.62], [0.0, 2.02, 20.13], [-6.07, 4.05, 22.24], [0.01, 2.01, 23.73], [-8.08, 4.06, 25.03], [-6.06, 6.06, 25.03], [-6.07, 4.05, 26.27], [0.11, 2.15, 27.93], [2.02, 4.05, 6.99], [0.0, 6.07, 8.62], [0.0, 4.05, 9.86], [2.03, 6.07, 9.86], [-6.07, 8.1, 11.1], [0.0, 6.07, 12.63], [-6.07, 8.09, 14.74], [0.0, 6.07, 16.26], [0.0, 4.05, 17.44], [2.02, 6.07, 17.44], [-6.07, 8.09, 18.62], [0.0, 6.07, 20.13], [-6.07, 8.09, 22.24], [0.0, 6.07, 23.71], [0.01, 4.04, 24.96], [2.04, 6.08, 24.97], [2.02, 4.06, 26.18], [-0.01, 6.06, 27.68], [2.02, 8.1, 6.99], [-4.05, 2.02, 8.62], [0.0, 8.1, 9.86], [-2.02, 2.02, 9.86], [2.02, 8.1, 11.1], [-4.05, 2.02, 12.63], [2.02, 8.09, 14.74], [-4.05, 2.02, 16.26], [0.0, 8.09, 17.44], [-2.02, 2.02, 17.44], [2.02, 8.09, 18.62], [-4.05, 2.02, 20.13], [2.02, 8.09, 22.24], [-4.06, 2.03, 23.74], [-0.01, 8.1, 24.97], [-2.02, 2.02, 25.01], [2.01, 8.09, 26.19], [-0.09, 9.97, 27.95], [-5.93, 4.06, 40.85], [3.17, 7.1, 41.01], [3.18, 7.09, 37.69], [-5.93, 4.06, 37.68], [-5.93, 4.07, 34.37], [3.17, 7.11, 34.43], [3.18, 7.09, 31.15], [-5.94, 4.08, 31.12], [-3.91, 8.11, 40.85], [1.15, 3.05, 41.01], [1.15, 3.05, 37.69], [-3.91, 8.11, 37.68], [-3.91, 8.12, 34.42], [1.15, 3.06, 34.43], [1.13, 3.05, 31.16], [-3.91, 8.12, 31.26], [-1.88, 2.04, 40.85], [-0.87, 9.12, 41.01], [-0.87, 9.12, 37.69], [-1.89, 2.04, 37.68], [-1.88, 2.05, 34.42], [-0.88, 9.13, 34.43], [-0.85, 9.14, 31.15], [-1.89, 2.06, 31.26], [0.14, 6.09, 40.85], [-2.9, 5.08, 41.01], [-2.89, 5.07, 37.69], [0.14, 6.08, 37.68], [0.14, 6.09, 34.42], [-2.9, 5.08, 34.43], [-2.91, 5.11, 31.16], [0.14, 6.1, 31.25]], "relaxed_positions_A": [[-2.02, 4.05, 6.99], [-4.05, 6.07, 8.62], [-4.04, 4.05, 9.86], [-2.02, 6.07, 9.86], [-2.02, 4.05, 11.1], [-4.05, 6.07, 12.63], [-2.02, 4.05, 14.74], [-4.05, 6.07, 16.26], [-4.05, 4.05, 17.44], [-2.02, 6.07, 17.44], [-2.02, 4.05, 18.62], [-4.05, 6.07, 20.13], [-2.02, 4.05, 22.24], [-4.05, 6.06, 23.77], [-4.05, 4.04, 24.96], [-2.03, 6.06, 24.91], [-2.0, 4.06, 26.11], [-3.93, 5.98, 27.74], [-2.02, 8.1, 6.99], [-4.05, 10.12, 8.62], [-4.04, 8.1, 9.86], [-2.02, 10.12, 9.86], [-2.02, 8.1, 11.1], [-4.05, 10.12, 12.63], [-2.02, 8.09, 14.74], [-4.05, 10.12, 16.26], [-4.05, 8.09, 17.44], [-2.02, 10.12, 17.44], [-2.02, 8.09, 18.62], [-4.05, 10.12, 20.13], [-2.02, 8.09, 22.24], [-4.03, 10.12, 23.77], [-4.05, 8.1, 24.96], [-2.03, 10.12, 24.97], [-2.01, 8.07, 26.11], [-4.16, 10.23, 27.75], [-6.07, 4.05, 6.99], [0.0, 2.02, 8.62], [-8.09, 4.05, 9.86], [-6.07, 6.07, 9.86], [-6.07, 4.05, 11.1], [0.0, 2.02, 12.63], [-6.07, 4.05, 14.74], [0.0, 2.02, 16.26], [0.0, 0.0, 17.44], [-6.07, 6.07, 17.44], [-6.07, 4.05, 18.62], [0.0, 2.02, 20.13], [-6.07, 4.05, 22.24], [0.01, 2.01, 23.77], [-8.09, 4.06, 24.96], [-6.06, 6.06, 24.96], [-6.07, 4.05, 26.16], [0.11, 2.14, 27.74], [2.02, 4.05, 6.99], [0.0, 6.07, 8.62], [0.0, 4.05, 9.86], [2.03, 6.07, 9.86], [-6.07, 8.1, 11.1], [0.0, 6.07, 12.63], [-6.07, 8.09, 14.74], [0.0, 6.07, 16.26], [0.0, 4.05, 17.44], [2.02, 6.07, 17.44], [-6.07, 8.09, 18.62], [0.0, 6.07, 20.13], [-6.07, 8.09, 22.24], [0.0, 6.07, 23.74], [0.01, 4.04, 24.91], [2.03, 6.08, 24.91], [2.01, 4.06, 26.1], [-0.01, 6.06, 27.57], [2.02, 8.1, 6.99], [-4.05, 2.02, 8.62], [0.0, 8.1, 9.86], [-2.02, 2.02, 9.86], [2.02, 8.1, 11.1], [-4.05, 2.02, 12.63], [2.02, 8.09, 14.74], [-4.05, 2.02, 16.26], [0.0, 8.09, 17.44], [-2.02, 2.02, 17.44], [2.02, 8.09, 18.62], [-4.05, 2.02, 20.13], [2.02, 8.09, 22.24], [-4.05, 2.03, 23.77], [-0.01, 8.1, 24.91], [-2.02, 2.02, 24.96], [2.01, 8.08, 26.11], [-0.09, 9.99, 27.76], [-5.94, 4.08, 40.91], [3.16, 7.11, 41.07], [3.17, 7.11, 37.75], [-5.94, 4.07, 37.74], [-5.94, 4.07, 34.43], [3.17, 7.11, 34.47], [3.17, 7.09, 31.24], [-5.95, 4.07, 31.09], [-3.92, 8.13, 40.91], [1.14, 3.07, 41.07], [1.14, 3.06, 37.75], [-3.92, 8.12, 37.74], [-3.92, 8.12, 34.45], [1.14, 3.06, 34.47], [1.12, 3.05, 31.25], [-3.92, 8.12, 31.16], [-1.89, 2.05, 40.91], [-0.88, 9.14, 41.07], [-0.88, 9.13, 37.75], [-1.9, 2.05, 37.74], [-1.9, 2.05, 34.45], [-0.88, 9.14, 34.47], [-0.87, 9.14, 31.24], [-1.9, 2.05, 31.16], [0.13, 6.1, 40.91], [-2.91, 5.09, 41.07], [-2.9, 5.08, 37.75], [0.13, 6.1, 37.74], [0.13, 6.1, 34.48], [-2.91, 5.08, 34.47], [-2.92, 5.1, 31.25], [0.13, 6.1, 31.22]], "largest_force_eV_per_A": 0.05}, "notes_on_the_results": {"warnings": ["LaSb has few states at its Fermi level, which its faces, strain or doping can therefore move, and it's calculated without spin–orbit coupling. On this k-mesh its slab shows a gap of 0.15 eV, within which that level is unsure, and the standard errors allow half of it."]}, "run_times": ["structure search with the learned potential PET-MAD and D3 (122 atoms): 98 s on 16 vCPUs (AMD EPYC).", "r²SCAN+rVV10 potentials and edges of a bulk crystal in our DFT code (6 atoms): 9 s on 16 vCPUs (AMD EPYC).", "HSE06 band edges of a bulk crystal in our DFT code (6 atoms): 27 s on 16 vCPUs (AMD EPYC).", "r²SCAN+rVV10 relaxation of a slab in our DFT code, 3 runs (32 to 122 atoms): 50 to 845 s each on 16 vCPUs (Intel Xeon).", "r²SCAN+rVV10 single point of a slab in our DFT code (122 atoms): 246 s on 60 vCPUs (AMD EPYC).", "r²SCAN+rVV10 single point of a slab in our DFT code, 2 runs (32 to 90 atoms): 118 to 459 s each on 16 vCPUs (Intel Xeon)."]}